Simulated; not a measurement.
{"series": "On CuCl(110), one Cu atom takes one py after another", "what_changes": "their number", "about": "These values are gathered from the members' own records, and the series may have further members that aren't given here. A pair of members is compared in the methods that have both. The methods disagree on it if two put it in opposite orders, each by more than any stated margin, and it's otherwise too close to tell if one is within that margin. Signs are counted likewise. A percentage is null where the mean size is within the margin. Agreement between methods doesn't show that they're right.", "quantities": [{"quantity": "the energy to take up the last ligand, in eV"}, {"quantity": "the energy for the atom to leave with its ligands, in eV"}, {"quantity": "the energy of the whole removal from this site, in eV"}, {"quantity": "the energy of the whole removal from the bulk crystal, in eV", "methods_and_checks": ["A model of a step in thermal atomic layer etching. Materials and reagents are varied systematically, so this pair needn't be a known or workable etch. Each value is the energy of its equation's right side less the left, so a large positive one is a very unfavourable step. What isn't in square brackets is a gas. Each gas is the one written molecule, though some would condense or form dimers, as those of Al and Ga do strongly. Plane-wave PAW DFT, with no zero-point terms. Learned potentials proposed the structures, r²SCAN+rVV10 converged them, and any other method is a single point on those. RPBE has no dispersion term, so can put a state that dispersion binds, as it does a large adsorbed molecule, far too high. This sort of step hasn't been checked against measurements on surfaces. With two or more ligands on the atom, one search alone can miss a far lower form. "], "agreement": {"margin": 0.03, "all methods but RPBE": {"on_each_pair's_order": {"agree": 1, "disagree": 0}}, "all methods": {"on_each_pair's_order": {"agree": 0, "disagree": 0, "too_close_to_tell": 1}}, "HSE06-D3(BJ) against r²SCAN+rVV10": {"on_each_pair's_order": {"agree": 1, "disagree": 0}, "mean_difference": 0.305, "mean_absolute_difference_as_percent_of_the_mean_size": 132.6}, "rev-vdW-DF2 against r²SCAN+rVV10": {"on_each_pair's_order": {"agree": 1, "disagree": 0}, "mean_difference": -0.19, "mean_absolute_difference_as_percent_of_the_mean_size": 82.6}, "ωB97M-V against r²SCAN+rVV10": {"on_each_pair's_order": {"agree": 1, "disagree": 0}, "mean_difference": 0.18, "mean_absolute_difference_as_percent_of_the_mean_size": 78.3}, "RPBE against r²SCAN+rVV10": {"on_each_pair's_order": {"agree": 0, "disagree": 0, "too_close_to_tell": 1}, "mean_difference": -0.575, "mean_absolute_difference_as_percent_of_the_mean_size": 250.0}}}]}